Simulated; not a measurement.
{"formula": "ThPoO", "space_group": "P4/nmm", "property": "band gap", "method": {"name": "HSE06, without phonons or spin–orbit coupling, but for the values that name the coupling", "program": "dft", "known_error": "We have no test against measurement on compounds of Po or At, and in our tests on 56 of Tl, Pb or Bi, HSE06 without spin–orbit coupling missed the measured gap by 0.5 eV on average, and was usually too wide."}, "notes": ["The change that spin–orbit coupling makes to the gap is from HSE06 made self-consistent with it.", "The gap with the coupling is the one to compare with measurement.", "In our tests on 16 gaps under 4 eV, HSE06 with the coupling was 0.2 eV narrower than measured on average, and it can be 1 eV narrower in an ionic crystal.", "The remaining notes are on the crystal's structure and ground state.", "Nearly all the compounds of Po from which the hull is built are copies of like elements' compounds, so a missing competing phase is likelier than usual.", "The ground state's two gaps alone don't show whether spin–orbit coupling has inverted the bands."], "caution": "Some of these results are doubtful; see the notes after them.", "structure": {"origin_choice": 2, "cell": {"a": 4.067, "c": 9.033}, "sites": [["Th", "2c", 0.25, 0.25, 0.143], ["Po", "2c", 0.25, 0.25, 0.6647], ["O", "2a", 0.75, 0.25, 0]], "relaxed_in": "r²SCAN+rVV10", "starting_structure": "a guess, made by putting other elements into another crystal's structure, with its cell estimated from like compounds, by learned potentials and a fit to DFT's volumes"}, "values": {"band_gap_eV": 1.13, "gap_type": "direct", "valence_top_at": "Γ", "conduction_bottom_at": "Γ", "least_direct_gap_eV": 1.13, "band_gap_with_spin_orbit_eV": 0.33, "least_direct_gap_with_spin_orbit_eV": 0.33}, "ground_state": {"method": "r²SCAN+rVV10", "program": "dft", "energy_above_hull_meV_per_atom": 0, "band_gap_eV": 0.83, "band_gap_with_spin_orbit_eV": 0.18, "magnetic_order": "none"}, "notes_on_the_results": {"notes": ["In so narrow a gap the coupling may have inverted the bands, which this calculation doesn't check."]}, "run_times": {"this_property": ["HSE06 single point with band energies (6 atoms, 147 k-points, bands at 4 k-points): 33 s on 16 vCPUs (Intel Xeon).", "HSE06+SOC single point with band energies, 3 runs (6 atoms, 147 k-points): from 6.4 min (bands at 1 k-point) to 15 min (bands at 5 k-points) on 16 vCPUs (Intel Xeon), summing to 35 min.", "Together these used 9.5 vCPU-hours."]}}